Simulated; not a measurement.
{"series": "Ideal strengths of rock-salt TaC", "what_changes": "the load", "about": "These values are gathered from the members' own records, and the series may have further members that aren't given here. A pair of members is compared in the methods that have both. The methods disagree on it if two put it in opposite orders, each by more than any stated margin, and it's otherwise too close to tell if one is within that margin. Signs are counted likewise. A percentage is null where the mean size is within the margin. Agreement between methods doesn't show that they're right.", "quantities": [{"quantity": "the peak stress, in GPa", "methods_and_checks": [{"for": ["tension along [1 0 0]", "tension along [1 1 0]", "tension along [1 1 1]"], "about": "The ideal strength is the first peak of the true stress against the engineering strain, along a path that keeps the cell's periodicity and the symmetry that the load leaves. It is an upper bound for a crystal with no defects, and real ones usually fail far below it. Each functional followed its own path in VASP 6.6.1 (a patched build). On the cases calculated so far, the main method missed its check against published measurements, most of them taken from abstracts or at second hand: the limit in tension should be at least the strength of the best whiskers, nanowires and sheets, and was 2.4 times that at the median of 31 axes. But it was over 10% below in 5, mostly fcc metals along [1 1 0], whose measurements are themselves doubtful. Over all, the order was right in 84% of the pairs whose measurements differ by over 30%."}, {"for": ["shear on (0 0 1) along [1 1 0]", "shear on (1 1 0) along [1 -1 0]", "shear on (1 1 1) along [1 1 -2]"], "about": "The ideal strength is the first peak of the true stress against the engineering strain, along a path that keeps the cell's periodicity and the symmetry that the load leaves. It is an upper bound for a crystal with no defects, and real ones usually fail far below it. Each functional followed its own path in VASP 6.6.1 (a patched build). On the cases calculated so far, the main method missed its check against published measurements, most of them taken from abstracts or at second hand: a crystal's lowest limit in shear differed from the stress at an indenter's first pop-in by 38% (1.9 GPa) at the median of 22 crystals, and was the higher in 12, and the order was right in 83% of the pairs whose measurements differ by over 30%."}], "members": [{"member": "tension along [1 0 0]", "note": "In r²SCAN the path becomes unstable at about 4.8% strain and 25.9 GPa, which is 60% of its highest stress, by a soft phonon at q = (0.5, 0, -0.5). Beyond that the crystal would leave this path. It may fail there, or turn into a less symmetric form that carries more, which wasn't followed.", "r2SCAN": 43.1, "PBEsol": 45.7, "RPBE": 38.8}, {"member": "tension along [1 1 0]", "note": "In r²SCAN the path becomes unstable at about 7.6% strain and 32.6 GPa, which is 51% of its highest stress, by a soft phonon at q = (0.5, -0.5, 0). Beyond that the crystal would leave this path. It may fail there, or turn into a less symmetric form that carries more, which wasn't followed.", "r2SCAN": 63.4, "PBEsol": 65.7, "RPBE": 57.4}, {"member": "tension along [1 1 1]", "note": "In r²SCAN the path becomes unstable at about 12.2% strain and 51.4 GPa, which is 58% of its highest stress, by a soft phonon at q = (0, 0.5, -0.5). Beyond that the crystal would leave this path. It may fail there, or turn into a less symmetric form that carries more, which wasn't followed.", "r2SCAN": 89.1, "PBEsol": 85.1, "RPBE": 79.5}, {"member": "shear on (0 0 1) along [1 1 0]", "note": "In r²SCAN the path becomes unstable at about 19.3% strain and 33.0 GPa, which is 89% of its highest stress, by a soft phonon at q = (0.5, 0, 0.5). Beyond that the crystal would leave this path. It may fail there, or turn into a less symmetric form that carries more, which wasn't followed.", "r2SCAN": 37.1, "PBEsol": 36.6, "RPBE": 33.8}, {"member": "shear on (1 1 0) along [1 -1 0]", "note": "In r²SCAN the path becomes unstable at about 7.8% strain and 22.2 GPa, which is 58% of its highest stress, by a soft phonon at q = (0.5, 0.5, 0). Beyond that the crystal would leave this path. It may fail there, or turn into a less symmetric form that carries more, which wasn't followed.", "r2SCAN": 38.5, "PBEsol": 40.7, "RPBE": 34.8}, {"member": "shear on (1 1 1) along [1 1 -2]", "note": "In r²SCAN the path becomes unstable at about 10.6% strain and 26.0 GPa, which is 44% of its highest stress, by a soft phonon at q = (0.5, -0.5, 0). Beyond that the crystal would leave this path. It may fail there, or turn into a less symmetric form that carries more, which wasn't followed.", "r2SCAN": 59.3, "PBEsol": 61.0, "RPBE": 53.2}], "agreement": {"margin": 0.2, "all methods": {"on_each_member's_sign": {"agree": 6, "disagree": 0}, "on_each_pair's_order": {"agree": 15, "disagree": 0}}, "PBEsol against r2SCAN": {"on_each_member's_sign": {"agree": 6, "disagree": 0}, "on_each_pair's_order": {"agree": 15, "disagree": 0}, "mean_difference": 0.717, "mean_absolute_difference_as_percent_of_the_mean_size": 4.0, "mean_absolute_difference_in_changes_between_members_as_percent_of_their_mean_size": 11.9}, "RPBE against r2SCAN": {"on_each_member's_sign": {"agree": 6, "disagree": 0}, "on_each_pair's_order": {"agree": 15, "disagree": 0}, "mean_difference": -5.5, "mean_absolute_difference_as_percent_of_the_mean_size": 10.0, "mean_absolute_difference_in_changes_between_members_as_percent_of_their_mean_size": 11.5}}}, {"quantity": "the strain at the peak, in per cent", "methods_and_checks": [{"for": ["tension along [1 0 0]", "tension along [1 1 0]", "tension along [1 1 1]"], "about": "The ideal strength is the first peak of the true stress against the engineering strain, along a path that keeps the cell's periodicity and the symmetry that the load leaves. It is an upper bound for a crystal with no defects, and real ones usually fail far below it. Each functional followed its own path in VASP 6.6.1 (a patched build). On the cases calculated so far, the main method missed its check against published measurements, most of them taken from abstracts or at second hand: the limit in tension should be at least the strength of the best whiskers, nanowires and sheets, and was 2.4 times that at the median of 31 axes. But it was over 10% below in 5, mostly fcc metals along [1 1 0], whose measurements are themselves doubtful. Over all, the order was right in 84% of the pairs whose measurements differ by over 30%."}, {"for": ["shear on (0 0 1) along [1 1 0]", "shear on (1 1 0) along [1 -1 0]", "shear on (1 1 1) along [1 1 -2]"], "about": "The ideal strength is the first peak of the true stress against the engineering strain, along a path that keeps the cell's periodicity and the symmetry that the load leaves. It is an upper bound for a crystal with no defects, and real ones usually fail far below it. Each functional followed its own path in VASP 6.6.1 (a patched build). On the cases calculated so far, the main method missed its check against published measurements, most of them taken from abstracts or at second hand: a crystal's lowest limit in shear differed from the stress at an indenter's first pop-in by 38% (1.9 GPa) at the median of 22 crystals, and was the higher in 12, and the order was right in 83% of the pairs whose measurements differ by over 30%."}], "members": [{"member": "tension along [1 0 0]", "note": "In r²SCAN the path becomes unstable at about 4.8% strain and 25.9 GPa, which is 60% of its highest stress, by a soft phonon at q = (0.5, 0, -0.5). Beyond that the crystal would leave this path. It may fail there, or turn into a less symmetric form that carries more, which wasn't followed.", "r2SCAN": 15.0, "PBEsol": 15.0, "RPBE": 15.0}, {"member": "tension along [1 1 0]", "note": "In r²SCAN the path becomes unstable at about 7.6% strain and 32.6 GPa, which is 51% of its highest stress, by a soft phonon at q = (0.5, -0.5, 0). Beyond that the crystal would leave this path. It may fail there, or turn into a less symmetric form that carries more, which wasn't followed.", "r2SCAN": 37.5, "PBEsol": 37.5, "RPBE": 35.0}, {"member": "tension along [1 1 1]", "note": "In r²SCAN the path becomes unstable at about 12.2% strain and 51.4 GPa, which is 58% of its highest stress, by a soft phonon at q = (0, 0.5, -0.5). Beyond that the crystal would leave this path. It may fail there, or turn into a less symmetric form that carries more, which wasn't followed.", "r2SCAN": 30.0, "PBEsol": 35.0, "RPBE": 32.5}, {"member": "shear on (0 0 1) along [1 1 0]", "note": "In r²SCAN the path becomes unstable at about 19.3% strain and 33.0 GPa, which is 89% of its highest stress, by a soft phonon at q = (0.5, 0, 0.5). Beyond that the crystal would leave this path. It may fail there, or turn into a less symmetric form that carries more, which wasn't followed.", "r2SCAN": 25.7, "PBEsol": 26.6, "RPBE": 25.7}, {"member": "shear on (1 1 0) along [1 -1 0]", "note": "In r²SCAN the path becomes unstable at about 7.8% strain and 22.2 GPa, which is 58% of its highest stress, by a soft phonon at q = (0.5, 0.5, 0). Beyond that the crystal would leave this path. It may fail there, or turn into a less symmetric form that carries more, which wasn't followed.", "r2SCAN": 19.8, "PBEsol": 21.0, "RPBE": 19.4}, {"member": "shear on (1 1 1) along [1 1 -2]", "note": "In r²SCAN the path becomes unstable at about 10.6% strain and 26.0 GPa, which is 44% of its highest stress, by a soft phonon at q = (0.5, -0.5, 0). Beyond that the crystal would leave this path. It may fail there, or turn into a less symmetric form that carries more, which wasn't followed.", "r2SCAN": 49.0, "PBEsol": 49.0, "RPBE": 45.5}], "agreement": {"margin": 2.0, "all methods": {"on_each_member's_sign": {"agree": 6, "disagree": 0}, "on_each_pair's_order": {"agree": 15, "disagree": 0}}, "PBEsol against r2SCAN": {"on_each_member's_sign": {"agree": 6, "disagree": 0}, "on_each_pair's_order": {"agree": 15, "disagree": 0}, "mean_difference": 1.18, "mean_absolute_difference_as_percent_of_the_mean_size": 4.0, "mean_absolute_difference_in_changes_between_members_as_percent_of_their_mean_size": 13.0}, "RPBE against r2SCAN": {"on_each_member's_sign": {"agree": 6, "disagree": 0}, "on_each_pair's_order": {"agree": 15, "disagree": 0}, "mean_difference": -0.65, "mean_absolute_difference_as_percent_of_the_mean_size": 5.0, "mean_absolute_difference_in_changes_between_members_as_percent_of_their_mean_size": 16.7}}}]}